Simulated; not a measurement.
{"series": "Paramagnetic pairs with C on a site of P in zinc-blende InP, at the charge +1", "what_changes": "its partner (a small v is a vacancy)", "about": "These values are gathered from the members' own records, and the series may have further members that aren't given here. A pair of members is compared in the methods that have both. The methods disagree on it if two put it in opposite orders, each by more than any stated margin, and it's otherwise too close to tell if one is within that margin. Signs are counted likewise. A percentage is null where the mean size is within the margin. Agreement between methods doesn't show that they're right.", "quantities": [{"quantity": "the principal hyperfine coupling of ¹¹⁵In, for the shell and along the axis where it's largest in HSE06, in MHz", "methods_and_checks": ["These are calculated by DFT in VASP, in HSE06, a dielectric-dependent PBE0, r²SCAN and PBEsol, all at HSE06's static structure, with no spin–orbit coupling. Even in the hybrids, a small isotropic part can be off by tens of per cent or more for that reason, as each record's tests on radicals show. Each cell has one k-point. For the same spin density a coupling goes as 1/S. Against measured couplings, HSE06's median error in size was 7% for nuclei other than transition-metal guests' own, which passed our check, and 39% for those, which missed it: d³ and d⁵ ions were too small, and the d⁷ and d⁸ ions of Co, Ni and Cu too large."], "members": [{"member": "C_P, S = 1/2", "note": "never the lowest charge", "HSE06": 1087.0, "DD-PBE0": 1042.0, "r²SCAN": 1076.0, "PBEsol": 979.0}, {"member": "v_P, S = 1/2", "note": "never the lowest charge", "HSE06": 734.0, "DD-PBE0": 674.0, "r²SCAN": 708.0, "PBEsol": 617.0}], "agreement": {"margin": 1.0, "all methods": {"on_each_member's_sign": {"agree": 2, "disagree": 0}, "on_each_pair's_order": {"agree": 1, "disagree": 0}}, "DD-PBE0 against HSE06": {"on_each_member's_sign": {"agree": 2, "disagree": 0}, "on_each_pair's_order": {"agree": 1, "disagree": 0}, "mean_difference": -52.5, "mean_absolute_difference_as_percent_of_the_mean_size": 5.8, "mean_absolute_difference_in_changes_between_members_as_percent_of_their_mean_size": 4.2}, "r²SCAN against HSE06": {"on_each_member's_sign": {"agree": 2, "disagree": 0}, "on_each_pair's_order": {"agree": 1, "disagree": 0}, "mean_difference": -18.5, "mean_absolute_difference_as_percent_of_the_mean_size": 2.0, "mean_absolute_difference_in_changes_between_members_as_percent_of_their_mean_size": 4.2}, "PBEsol against HSE06": {"on_each_member's_sign": {"agree": 2, "disagree": 0}, "on_each_pair's_order": {"agree": 1, "disagree": 0}, "mean_difference": -112.0, "mean_absolute_difference_as_percent_of_the_mean_size": 12.4, "mean_absolute_difference_in_changes_between_members_as_percent_of_their_mean_size": 2.5}}}, {"quantity": "the principal hyperfine coupling of ³¹P, for the shell and along the axis where it's largest in HSE06, in MHz", "methods_and_checks": ["These are calculated by DFT in VASP, in HSE06, a dielectric-dependent PBE0, r²SCAN and PBEsol, all at HSE06's static structure, with no spin–orbit coupling. Even in the hybrids, a small isotropic part can be off by tens of per cent or more for that reason, as each record's tests on radicals show. Each cell has one k-point. For the same spin density a coupling goes as 1/S. Against measured couplings, HSE06's median error in size was 7% for nuclei other than transition-metal guests' own, which passed our check, and 39% for those, which missed it: d³ and d⁵ ions were too small, and the d⁷ and d⁸ ions of Co, Ni and Cu too large."], "members": [{"member": "C_P, S = 1/2", "note": "never the lowest charge", "HSE06": 104.0, "DD-PBE0": 100.0, "r²SCAN": 109.0, "PBEsol": 98.5}, {"member": "v_P, S = 1/2", "note": "never the lowest charge", "HSE06": 56.9, "DD-PBE0": 51.0, "r²SCAN": 64.1, "PBEsol": 45.6}], "agreement": {"margin": 1.0, "all methods": {"on_each_member's_sign": {"agree": 2, "disagree": 0}, "on_each_pair's_order": {"agree": 1, "disagree": 0}}, "DD-PBE0 against HSE06": {"on_each_member's_sign": {"agree": 2, "disagree": 0}, "on_each_pair's_order": {"agree": 1, "disagree": 0}, "mean_difference": -4.95, "mean_absolute_difference_as_percent_of_the_mean_size": 6.2, "mean_absolute_difference_in_changes_between_members_as_percent_of_their_mean_size": 4.0}, "r²SCAN against HSE06": {"on_each_member's_sign": {"agree": 2, "disagree": 0}, "on_each_pair's_order": {"agree": 1, "disagree": 0}, "mean_difference": 6.1, "mean_absolute_difference_as_percent_of_the_mean_size": 7.6, "mean_absolute_difference_in_changes_between_members_as_percent_of_their_mean_size": 4.7}, "PBEsol against HSE06": {"on_each_member's_sign": {"agree": 2, "disagree": 0}, "on_each_pair's_order": {"agree": 1, "disagree": 0}, "mean_difference": -8.4, "mean_absolute_difference_as_percent_of_the_mean_size": 10.4, "mean_absolute_difference_in_changes_between_members_as_percent_of_their_mean_size": 12.3}}}]}